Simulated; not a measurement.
{"formula": "Lu2O2(SO4)", "space_group": "C2/c", "property": "Bader charges", "method": {"name": "r²SCAN, with Bader's analysis of the density", "program": "our DFT code", "known_error": "In our tests on over 100 crystals, our DFT code's and VASP's mean charges of an element differed by 0.01 e in the median, and by about 0.3 e at most, in perchlorates, where our DFT code's match a calculation with all the electrons."}, "notes": ["Sites are numbered by element in the order of the structure's list, and are given only where an element's atoms differ by 0.05 e or more.", "A Bader charge is not an oxidation state: in a salt it's usually smaller, and in an alloy it also counts how the atoms share the space.", "Our own script averages the atoms' charges, and gives any maximum of the density on a bond between two like atoms of a non-metal or metalloid to those atoms.", "The remaining notes are on the crystal's structure and ground state.", "The gap in r²SCAN is typically 20 to 30% too narrow, by our tests."], "caution": "The crystal's structure or ground state is in some doubt; see the notes after the results.", "values": {"mean_charges_e": {"Lu": 2.25, "S": 4.11, "O": -1.43}, "charges_of_unlike_sites_e": {"O1": -1.44, "O2": -1.46, "O3": -1.4}, "mean_basin_volumes_Å3": {"Lu": 11.9, "S": 3.2, "O": 12.3}}, "structure": {"cell": {"a": 13.087, "b": 4.11, "c": 7.904, "beta": 108.33}, "sites": [["Lu", "8f", 0.173, 0.0108, 0.0847], ["S", "4e", 0, 0.4441, 0.25], ["O", "8f", -0.0002, 0.2294, 0.4015], ["O", "8f", 0.0968, 0.3532, 0.8006], ["O", "8f", 0.2447, 0.4781, 0.6231]], "relaxed_in": "r²SCAN", "starting_structure": "a guess, made by putting other elements into another crystal's structure, and relaxing or resizing it with learned potentials"}, "ground_state": {"method": "r²SCAN", "program": "our DFT code", "energy_above_hull_meV_per_atom": 0, "magnetic_order": "none"}, "notes_on_the_results": {"notes": ["The remaining notes are on the crystal's structure and ground state.", "Learned potentials relaxed some other structures of this formula and put them higher, and DFT didn't calculate them, so one may still be lower."]}, "run_times": {"this_property": ["Our DFT code, r²SCAN single point with Bader charges (18 atoms, 200 k-points): 19 s on 16 vCPUs (Intel Xeon)."]}}